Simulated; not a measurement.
{"formula": "Ni8FeS8", "space_group": "Fm-3m", "property": "orbital make-up of the electronic states", "method": {"name": "r²SCAN, with Löwdin's projections of the states", "program": "our DFT code", "known_error": "In our tests on 61 crystals, our DFT code and VASP agreed within 0.05 eV on a centre and 1 point on a share nine times in ten, but another choice of orbitals often changes a share by 10 to 60% of itself, and typically moves a centre by 0.1 eV, or by 0.3 for an early metal's d and 0.7 for a metal's p."}, "notes": ["Our DFT code projects the states on free atoms' orbitals, made orthogonal by Löwdin's method, and our own script averages over energy, so counts and shares are approximate.", "A shell's centre is the mean energy of the middle 80% of its filled states, over all its element's atoms, and its marks are the means around their 10% and 90% points. Its count includes its share of the bonds, so a formally empty shell has one too.", "Energies are from the Fermi level, and states are counted down to −12 eV, or −17 for S 3p. A shell may have gaps between its marks, so its centre is a mean and needn't be a level. Weight in a distant band can pull a mark far out, and the centre too.", "Densities of states are of both spins, and are converged to about 5%, except beside narrow peaks and in dips. Those at the Fermi level are averaged over about 0.1 eV, so beside a steep edge they take in its tail.", "The rest of the states lies in shells that aren't named, such as most elements' outer s, or in no orbital, as between the atoms. Most metals' empty p shells aren't projected on, so their neighbours' counts and shares take in part of that weight.", "The remaining notes are on the crystal's structure and ground state.", "r²SCAN can give a metal moments that are too large, or that the real one lacks, and can choose the wrong order."], "values": {"filled_shells": {"Ni 3d": {"electrons_per_atom": 8.7, "centre_eV": -2.47, "lower_mark_eV": -5.1, "upper_mark_eV": -0.9}, "Fe 3d": {"electrons_per_atom": 6.5, "centre_eV": -2.95, "lower_mark_eV": -5.7, "upper_mark_eV": -0.5}, "S 3p": {"electrons_per_atom": 4.6, "centre_eV": -5.22, "lower_mark_eV": -7.0, "upper_mark_eV": -1.6}}, "states_at_the_fermi_level_per_eV_per_atom": 0.67, "mean_states_per_eV_per_atom_in_ranges_from_the_fermi_level": {"−1.5 to 0 eV": 0.78, "−0.3 to 0 eV": 0.56, "0 to 0.3 eV": 0.92, "0 to 1.5 eV": 0.63}, "shares_at_the_fermi_level_percent": {"Ni 3d": 57, "S 3p": 32, "Fe 3d": 6, "the rest": 5}, "states_at_the_fermi_level_per_eV_per_atom_of_its_element": {"Ni 3d": 0.81, "Fe 3d": 0.68, "S 3p": 0.45}}, "structure": {"cell": {"a": 9.995}, "sites": [["Ni", "32f", 0.3734, 0.3734, 0.3734], ["Fe", "4a", 0, 0, 0], ["S", "8c", 0.25, 0.25, 0.25], ["S", "24e", 0.2423, 0, 0]], "relaxed_in": "r²SCAN", "starting_structure": "a guess, made by putting other elements into another crystal's structure, and relaxing or resizing it with learned potentials"}, "ground_state": {"method": "r²SCAN", "program": "our DFT code", "energy_above_hull_meV_per_atom": 20, "magnetic_order": "antiferromagnetic"}, "notes_on_the_results": {"notes": ["Within 1.5 eV of the Fermi level the density of states, per eV and atom and averaged over about 0.1 eV, is highest (1.53) at the lower end of that range. Within 1.5 eV of the Fermi level it is lowest (0.001) at the upper end of that range."]}, "run_times": {"this_property": ["Our DFT code, r²SCAN single point with density of states (34 atoms, 100 k-points, 700-point k-mesh for the density of states, spin-polarised): 4.9 min on 16 vCPUs (AMD EPYC)."]}}